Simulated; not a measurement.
{"material": "amorphous Si₄₁Al₃₃Y₂₆ oxide", "family": "silicate, aluminate and oxynitride glasses", "design": {"Al": 33, "Mg": 0, "Sr": 0, "La": 0, "Y": 26, "Sc": 0, "Ta": 0, "Ti": 0, "nitrogen": 0}, "nominal_atomic_percent": {"Si": 15.16, "Al": 12.2, "Y": 9.61, "O": 63.03}, "method": "One small cell of this glass, which a learned potential quenched from the melt. r²SCAN in the DFT code relaxed the atoms without spin, in a cell whose volume the potential had set, and HSE06 was run on the result. A gap lies between a cell's highest filled and lowest empty levels at Γ, so tail and defect states count. The formation energy is from the elements' crystals and O₂ and N₂ molecules, with no correction. The quench is many orders of magnitude faster than any real melt's, and the glass has no hydrogen or pores, so a deposited film may be denser or lighter. This composition may crystallise or unmix when it is really melted.", "check_against_measurements": "None of these values has been checked against measurements.", "atoms_in_the_cell": {"Al": 10, "O": 51, "Si": 12, "Y": 8}, "shows_crystalline_order": false, "formation_energy_ev_per_atom": -3.238, "r2scan_gap_ev": 4.537, "hse06_gap_ev": 5.611, "relaxation": {"converged": true, "steps": 6, "energy_change_ev": -0.075, "largest_force_left_ev_per_angstrom": 0.051}, "structure_from_the_learned_potential": {"cubic_cell_side_angstrom": 10.247, "positions_angstrom": {"Al": [[9.14, 8.094, 1.243], [7.0, 8.584, 9.075], [3.054, 2.872, 8.129], [3.691, 9.439, 3.425], [4.609, 4.485, 6.118], [1.026, 3.31, 3.03], [9.799, 4.565, 9.068], [3.26, 7.32, 5.606], [2.331, 5.837, 7.802], [5.611, 6.882, 4.111]], "O": [[5.96, 5.645, 2.946], [9.483, 5.54, 0.232], [0.218, 1.832, 2.486], [4.244, 2.93, 5.416], [6.675, 4.447, 9.444], [0.275, 4.815, 2.631], [1.65, 2.416, 7.232], [1.846, 5.411, 0.584], [2.591, 3.393, 2.126], [1.964, 6.329, 6.157], [6.329, 10.16, 8.601], [3.906, 9.434, 9.216], [6.238, 0.964, 5.193], [4.234, 1.59, 8.044], [3.521, 4.524, 7.541], [1.202, 3.347, 4.772], [7.184, 7.346, 4.721], [0.669, 8.545, 7.356], [2.955, 7.091, 8.911], [6.227, 4.45, 6.716], [4.225, 0.948, 3.507], [0.819, 5.136, 8.081], [7.329, 2.434, 8.241], [4.457, 5.055, 0.867], [5.173, 8.477, 3.513], [1.417, 0.679, 10.153], [2.646, 8.51, 4.492], [7.374, 4.019, 1.668], [10.13, 2.924, 9.499], [9.527, 2.468, 6.117], [5.638, 7.444, 8.997], [10.036, 8.628, 9.887], [7.691, 1.218, 2.468], [2.956, 3.157, 9.897], [8.39, 6.958, 2.474], [5.984, 3.047, 3.613], [9.738, 0.475, 8.301], [9.045, 1.035, 0.412], [4.471, 6.05, 5.17], [5.109, 1.232, 0.269], [8.06, 4.857, 4.177], [9.738, 6.737, 4.87], [9.373, 9.52, 2.363], [8.704, 9.807, 5.226], [2.937, 9.526, 1.847], [8.278, 8.612, 7.903], [4.178, 8.163, 6.836], [8.622, 4.729, 7.736], [1.19, 0.666, 5.211], [0.561, 7.346, 1.599], [7.536, 8.106, 0.41]], "Si": [[4.898, 0.543, 9.031], [9.225, 0.875, 2.062], [9.765, 9.025, 8.332], [3.052, 4.342, 0.793], [0.423, 5.742, 1.339], [4.233, 7.997, 8.413], [0.052, 1.348, 9.599], [6.874, 4.288, 3.161], [5.126, 1.955, 4.5], [0.867, 2.081, 5.85], [7.145, 4.042, 7.948], [8.404, 6.502, 4.015]], "Y": [[6.448, 5.966, 0.69], [7.97, 0.964, 6.714], [0.469, 8.884, 5.209], [7.078, 2.377, 0.311], [7.193, 9.667, 3.786], [1.922, 8.571, 0.223], [3.108, 1.386, 1.279], [10.21, 4.881, 5.999]]}}, "structure_relaxed_by_dft": {"cubic_cell_side_angstrom": 10.247, "positions_angstrom": {"Al": [[9.137, 8.095, 1.24], [7.001, 8.584, 9.07], [3.087, 2.867, 8.119], [3.697, 9.427, 3.424], [4.62, 4.479, 6.113], [1.025, 3.316, 3.041], [9.804, 4.56, 9.064], [3.258, 7.313, 5.596], [2.339, 5.829, 7.809], [5.622, 6.882, 4.11]], "O": [[5.955, 5.635, 2.946], [9.442, 5.549, 0.211], [0.27, 1.809, 2.477], [4.227, 2.919, 5.424], [6.642, 4.447, 9.451], [0.245, 4.795, 2.602], [1.685, 2.416, 7.223], [1.781, 5.357, 0.525], [2.598, 3.422, 2.134], [1.968, 6.332, 6.169], [6.34, 10.176, 8.653], [3.903, 9.437, 9.206], [6.232, 0.957, 5.203], [4.277, 1.593, 8.053], [3.544, 4.532, 7.545], [1.167, 3.356, 4.788], [7.199, 7.351, 4.694], [0.669, 8.576, 7.35], [2.952, 7.104, 8.91], [6.239, 4.388, 6.707], [4.215, 0.946, 3.517], [0.818, 5.142, 8.074], [7.353, 2.438, 8.282], [4.387, 5.15, 0.836], [5.183, 8.471, 3.498], [1.425, 0.675, 10.151], [2.648, 8.495, 4.478], [7.375, 4.027, 1.66], [10.159, 2.931, 9.511], [9.531, 2.453, 6.164], [5.636, 7.447, 8.981], [10.033, 8.647, 9.886], [7.739, 1.225, 2.494], [2.988, 3.148, 9.903], [8.395, 6.94, 2.455], [5.987, 3.034, 3.626], [9.754, 0.491, 8.293], [9.051, 1.039, 0.414], [4.477, 6.05, 5.167], [5.077, 1.221, 0.301], [8.057, 4.85, 4.172], [9.744, 6.735, 4.85], [9.388, 9.521, 2.361], [8.705, 9.811, 5.24], [2.936, 9.525, 1.846], [8.277, 8.644, 7.898], [4.179, 8.152, 6.828], [8.615, 4.726, 7.745], [1.171, 0.669, 5.21], [0.566, 7.324, 1.574], [7.531, 8.097, 0.405]], "Si": [[4.896, 0.544, 9.056], [9.256, 0.876, 2.057], [9.77, 9.046, 8.329], [3.03, 4.351, 0.781], [0.387, 5.723, 1.311], [4.226, 8.002, 8.403], [0.053, 1.354, 9.594], [6.867, 4.28, 3.16], [5.12, 1.945, 4.512], [0.864, 2.076, 5.869], [7.143, 4.034, 7.968], [8.404, 6.489, 4.001]], "Y": [[6.432, 5.973, 0.691], [7.978, 0.972, 6.737], [0.465, 8.894, 5.201], [7.071, 2.36, 0.317], [7.21, 9.677, 3.804], [1.916, 8.575, 0.21], [3.065, 1.399, 1.303], [10.205, 4.9, 6.007]]}}, "run_times": ["a learned potential's quench at 7 K/ps in LAMMPS, 4 melts to a run, 4 runs (403 atoms): 3,489 to 4,360 s each on 4 vCPUs (AMD EPYC).", "a learned potential's quench of 6 small cells in LAMMPS (81 atoms): 202 s on 4 vCPUs (AMD EPYC).", "r²SCAN relaxation, 6 runs (79 to 81 atoms): 24 to 53 s each on 16 vCPUs (Intel Xeon).", "r²SCAN single point, 6 runs (79 to 81 atoms): 8 to 12 s each on 16 vCPUs (Intel Xeon).", "HSE06 single point, 6 runs (79 to 81 atoms): 19 to 32 s each on 16 vCPUs (Intel Xeon)."]}